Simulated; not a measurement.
{"property": "segregation of a dopant, solute or vacancy to a planar fault", "host": "Si", "host_structure": "diamond-cubic", "fault": "extrinsic stacking fault on (1 1 1)", "guest": "Se on a site of Si, neutral", "series": ["Guests on sites of Si at the extrinsic stacking fault on (1 1 1) in diamond-cubic Si"], "definition": "A segregation energy is that of the cell with the guest at a site, less that with it at the reference, 14.5 Å from the fault's middle. A negative one means that the fault binds the guest. The record is for this charge alone, which needn't be the stable one.", "method": "r²SCAN in VASP 6.6.1, with plane waves and PAW, in a fixed periodic cell of 240 sites, in which the faults lie 31 Å apart and the guest 13.3 Å from its images. The learned potential PET-MAD, which knows no charge, relaxed 24 starts, with the guest or its neighbours pushed off each site. r²SCAN relaxed every atom, from each ideal site, and from six pushes of the guest or a neighbour, shaken and without symmetry. It took the PAW files Si and Se, and our own optimiser moved the atoms. Any Bader charges are critic2's, on VASP's grid, and any moments are within the PAW spheres. The plane waves had a cutoff of 350 eV, with Gaussian smearing of 0.01 eV, and energies are taken to zero width. The k-mesh was 2×2×1, shifted off Γ. Each final structure was run with and without spin, unless it had closed shells and a gap of over 0.4 eV, and the lower state kept. HSE06 and PBEsol repeated the main sites as single points on r²SCAN's structures, at 350 and 350 eV. The structures were scaled by 0.999 for PBEsol, which brings the pure host to that functional's own volume. HSE06 began from r²SCAN's spin, at the one k-point (¼, ¼, ¼) and with a coarser grid for the orbitals, and its energies add r²SCAN's change from those to its own mesh and grid. There is no spin–orbit coupling, and no vibration or temperature. Neighbours are listed out to 2.87 Å, or to 1.22 times the nearest one's distance if that is more. The clean fault's and the perfect crystal's values are from smaller cells, with their own meshes and cutoffs.", "known_errors": "No segregation energy has been checked against a measurement. Wider or longer cells moved ten guests' energies by 0.003 eV (3%) on average, and at most by 0.019. A search with about three times the starts, and harder shakes, changed one of 32 cases drawn at random by over 0.01 eV: an interstitial H, by 0.08. None of those guests had a lone pair. Any checks and tests that are quoted were made in another program, our DFT code, on like cells. On 33 cases in semiconductors, the two programs' segregation energies differed on average by 0.005 eV (2%) in r²SCAN and 0.004 (2%) in HSE06, and at most by 0.04 of 1.5 eV.", "segregation_energy_on_the_site_nearest_the_fault's_middle_eV": {"r2SCAN": -0.078, "HSE06": -0.094, "PBEsol": -0.058}, "agreement": "The methods agree on the sign. They span 0.036, or 47% of their mean size.", "lowest_site_near_the_fault": {"height_ang": -5.13, "segregation_energy_eV": {"r2SCAN": -0.109, "HSE06": -0.118, "PBEsol": -0.089}}, "sites": [{"height_ang": -1.18, "segregation_energy_eV": {"r2SCAN": -0.078, "HSE06": -0.094, "PBEsol": -0.058}, "r2SCAN": {"without_the_guest": {"stacking": "cubic", "neighbours_ang": "4 Si at 2.355"}, "neighbours_ang": "1 Si at 2.497, 1 Si at 2.553, 2 Si at 2.562", "move_off_the_site_ang": 0.0, "bader_charge_e": -0.8, "gap_on_a_mesh_that_misses_the_band_edges_eV": 0.29}}, {"height_ang": -1.96, "segregation_energy_eV": {"r2SCAN": 0.06, "HSE06": 0.054, "PBEsol": 0.061}, "r2SCAN": {"without_the_guest": {"stacking": "hexagonal", "neighbours_ang": "3 Si at 2.356, 1 Si at 2.374"}, "neighbours_ang": "2 Si at 2.538, 1 Si at 2.543, 1 Si at 2.558", "move_off_the_site_ang": 0.01, "bader_charge_e": -0.8, "gap_on_a_mesh_that_misses_the_band_edges_eV": 0.18}}, {"height_ang": -4.34, "segregation_energy_eV": {"r2SCAN": 0.045}, "r2SCAN": {"without_the_guest": {"stacking": "hexagonal", "neighbours_ang": "3 Si at 2.357, 1 Si at 2.374"}, "neighbours_ang": "3 Si at 2.544, 1 Si at 2.550", "move_off_the_site_ang": 0.01, "bader_charge_e": -0.8, "gap_on_a_mesh_that_misses_the_band_edges_eV": 0.21}}, {"height_ang": -5.13, "segregation_energy_eV": {"r2SCAN": -0.109, "HSE06": -0.118, "PBEsol": -0.089}, "r2SCAN": {"without_the_guest": {"stacking": "cubic", "neighbours_ang": "4 Si at 2.356"}, "neighbours_ang": "1 Si at 2.517, 1 Si at 2.553, 2 Si at 2.559", "move_off_the_site_ang": 0.0, "bader_charge_e": -0.8, "gap_on_a_mesh_that_misses_the_band_edges_eV": 0.31}}, {"height_ang": -13.76, "segregation_energy_eV": {"r2SCAN": 0.007}, "r2SCAN": {"without_the_guest": {"stacking": "cubic", "neighbours_ang": "4 Si at 2.355"}, "neighbours_ang": "2 Si at 2.543, 2 Si at 2.554", "move_off_the_site_ang": 0.0, "bader_charge_e": -0.8, "gap_on_a_mesh_that_misses_the_band_edges_eV": 0.24}}, {"height_ang": 14.54, "role": "the reference", "stands_at_eV": 0.0, "r2SCAN": {"without_the_guest": {"stacking": "cubic", "neighbours_ang": "4 Si at 2.355"}, "neighbours_ang": "2 Si at 2.545, 2 Si at 2.550", "move_off_the_site_ang": 0.0, "bader_charge_e": -0.8, "gap_on_a_mesh_that_misses_the_band_edges_eV": 0.25}}], "change_in_the_fault's_energy_for_each_percent_of_those_sites_mJ_per_m2": {"about": "It's an estimate for dilute guests spread at random, with no segregation. One part sums the energies on the 8 atomic planes of Si nearest the fault, and is uncertain by about 0.7, from the reference alone. The other is from the fault's own stress, as each per cent changes the lattice by +0.068%, taken as alike along all axes.", "r2SCAN": -1.2, "its_parts": {"from_the_sites": -2.1, "from_the_lattice": 0.9}}, "relaxation_volume_at_the_reference_from_the_cell's_pressure_r2SCAN_ang3": 4.1, "clean_fault_r2SCAN": {"energy_mJ_per_m2": 42.3, "expansion_along_the_normal_ang": 0.036, "volume_for_each_site_ang3": 20.15}, "perfect_crystal_r2SCAN": {"space_group": "Fd-3m (227)", "unstrained_cell_to_which_the_indices_refer": {"a_ang": 5.44, "b_ang": 5.44, "c_ang": 5.44, "alpha": 90.0, "beta": 90.0, "gamma": 90.0}, "bulk_modulus_at_fixed_shape_and_sites_GPa": 98, "unstrained_gap_on_its_own_denser_mesh_eV": 0.78}, "structures_r2SCAN": {"about": "The atoms are those nearest the guest, in Å from it, with z along the fault's normal.", "cell_ang": [[11.54, -6.663, 0.0], [0.0, 13.325, 0.0], [0.0, 0.0, 31.444]], "at_a_height_of_-1.18_ang": ["Se 0.000 0.000 0.000", "Si 0.001 0.001 2.497", "Si -2.088 -1.205 -0.841", "Si -0.004 2.418 -0.843", "Si 2.095 -1.214 -0.844", "Si 0.002 -2.246 3.145", "Si -1.944 1.124 3.145", "Si 1.947 1.124 3.145", "Si 1.949 3.350 0.010", "Si 3.877 0.012 0.010", "Si -1.927 -3.364 0.011", "Si -3.877 0.012 0.011", "Si -1.952 3.355 0.010", "Si 1.930 -3.368 0.010", "Si -1.938 -1.119 -3.175", "Si 0.000 2.239 -3.175", "Si 1.939 -1.120 -3.176", "Si 0.001 0.000 -3.932"], "at_the_reference": ["Se 0.000 0.000 0.000", "Si -0.002 -0.001 2.544", "Si 2.080 1.201 -0.844", "Si -2.082 1.204 -0.844", "Si 0.001 -2.407 -0.845", "Si 1.923 1.110 -3.168", "Si 0.000 -2.222 -3.168", "Si -1.924 1.111 -3.167", "Si 3.870 -0.015 0.013", "Si 1.944 -1.125 3.151", "Si 1.922 3.360 0.014", "Si -0.002 2.247 3.152", "Si -1.949 -3.346 0.013", "Si -3.872 -0.015 0.013", "Si -1.949 -1.125 3.152", "Si 1.949 -3.348 0.013", "Si -1.925 3.362 0.013"]}, "run_times": ["r²SCAN relaxation of the perfect crystal, in VASP (2 atoms): 40 s on 16 vCPUs (AMD EPYC).", "r²SCAN relaxation of a fault, with single points of it and of the perfect crystal, in VASP (20 atoms): 206 s on 32 vCPUs (AMD EPYC).", "a search of a guest's sites and forms on the learned potential PET-MAD (240 atoms): 104 s on 16 vCPUs (Intel Xeon).", "r²SCAN runs of the wide cell without a guest, in VASP, 2 runs (240 atoms): 898 to 2,368 s each on 32 vCPUs (AMD EPYC).", "r²SCAN relaxation and single point of a guest at one site, in VASP, 42 runs (240 atoms): 3,079 to 6,960 s each on 32 vCPUs (AMD EPYC, Intel Xeon).", "HSE06 single points on r²SCAN's structures, in VASP, 4 runs (240 atoms): 1,639 to 2,463 s each on 32 vCPUs (AMD EPYC).", "PBEsol search for the perfect crystal's volume, in VASP (2 atoms): 10 s on 16 vCPUs (Intel Xeon).", "PBEsol single points on r²SCAN's structures, in VASP, 4 runs (240 atoms): 1,271 to 1,663 s each on 32 vCPUs (AMD EPYC)."]}